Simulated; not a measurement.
{"formula": "CdCo2Se4", "space_group": "Fd-3m", "property": "effective masses", "method": {"name": "r²SCAN without spin–orbit coupling or phonons, as the bare bands' conductivity masses, averaged over each edge's carriers at 300 K", "program": "The DFT code and BoltzTraP2 26.3.1", "known_error": "We have no test on the edges of a gap that may lie between d levels, whose masses depend strongly on the functional."}, "notes": ["The distance to the next band is the least at one k-point, among the states within 0.1 eV of the edge.", "Spin–orbit coupling splits a degenerate valence top, and in our tests on nine cubic crystals made the holes' density-of-states mass 1.8 times lighter.", "Coordinates of k are in the reciprocal axes of the conventional cell."], "caution": "Some of these results are doubtful; see the notes after them.", "values": {"electron_mass_mₑ": 0.52, "electron_density_of_states_mass_mₑ": 1.6, "effective_density_of_conduction_states_at_300_K_per_cm3": 5e+19, "conduction_bottom_at": "near k = (0.89, 0, 0)", "distance_to_the_next_conduction_band_eV": 0.0, "hole_mass_mₑ": 2.1, "hole_density_of_states_mass_mₑ": 5.5, "effective_density_of_valence_states_at_300_K_per_cm3": 3.2e+20, "valence_top_at": "Γ", "distance_to_the_next_valence_band_eV": 0.0}, "structure": {"origin_choice": 2, "cell": {"a": 10.374}, "sites": [["Cd", "8a", 0.125, 0.125, 0.125], ["Co", "16d", 0.5, 0.5, 0.5], ["Se", "32e", 0.269, 0.269, 0.269]], "relaxed_in": "r²SCAN", "starting_structure": "a guess, made by putting other elements into a structure that a learned potential had relaxed, and scaling its cell"}, "ground_state": {"method": "r²SCAN", "program": "dft", "energy_above_hull_meV_per_atom": 52, "magnetic_order": "none"}, "notes_on_the_results": {"notes": ["Three bands meet at the valence top, to within 5 meV.", "The gap of these bands, 0.46 eV, is well under HSE06's with spin–orbit coupling, 0.86, but HSE06 can overstate the gaps of such compounds, so either may be the nearer.", "The remaining notes are on the crystal's structure and ground state.", "In r²SCAN, a gap as narrow as this crystal's is often half the real one, or less."]}, "run_times": {"this_property": ["r²SCAN single point with band energies, 3 runs (14 atoms, 5×5×5 k-mesh): from 7 s (bands at 2 k-points) to 11 s (bands at 49 k-points) on 4 vCPUs (AMD EPYC), summing to 27 s.", "r²SCAN single point with band energies, 4 runs (14 atoms, 5×5×5 k-mesh): from 10 s (bands at 96 k-points) to 33 s (bands at 320 k-points) on 16 vCPUs, summing to 68 s.", "BoltzTraP2, band interpolation and Boltzmann transport (14 atoms, 7 bands, 287 irreducible k-points): 11 s on 4 vCPUs (AMD EPYC).", "Together these used 21 vCPU-minutes."]}}